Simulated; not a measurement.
{"property": "local vibrational modes of a defect", "host": "α-quartz SiO₂", "formula": "SiO2", "defect": "P on a site of Si paired with an interstitial O", "symbol": "P_Si–O_i", "charge": "+1", "space_group_of_the_host": "P3_221", "series": ["Local modes of an interstitial O paired with another defect, in α-quartz SiO₂", "Local modes of P_Si–O_i in α-quartz SiO₂, by charge", "Local modes of P_Si–O_i(+1) across hosts"], "method": "Every value is calculated by DFT, and not measured, in the plane-wave PAW program VASP 6.6.1, and is in the meta-GGA r²SCAN unless it's under another method's name. The cell has 72 sites, on the lattice of r²SCAN in our DFT code, with one mean-value k-point, a cutoff of 500 eV and the PAW files O_GW_new, P_GW and Si. Its charge has a uniform background, and its forces no correction for that. Each run began with a rough one in PBEsol, from neutral atoms, whose mismatch in charge can set off a BRMIX warning there. The form and spin that it starts from were the lowest at this charge in HSE06, in a search of many sites, shapes and spins in our DFT code, on an earlier build, in which this charge is stable for some Fermi levels. That leaves out states whose carrier spreads into the host's bands. Such a search misses a lower form in about 4% of cases. r²SCAN relaxed that start, and moved each light atom (P#1 and O#2) by ±0.02 Å along three axes. The other force constants began as the perfect supercell's in r²SCAN, with guessed springs for new bonds. Those that a local mode needs were then calculated, by further moves along it, until at least 95% of it lay along calculated moves. That analysis is by our own code. To compare methods, the screened hybrid HSE06 and the GGAs PBEsol and RPBE were each set to relax the defect in that cell, and to move it there along the highest of those modes, up to three (only the highest of a degenerate set), allowing for a small change in their shape. All keep that one lattice. Each method's own would change its values. There is no dispersion term, spin–orbit coupling, temperature or zero-point expansion of the lattice.", "lab_check": "For modes of heavier atoms, r²SCAN passed a check against 45 measured lines in semiconductors, with none in an oxide. It found no mode for one. Its harmonic values of the rest were 2.0% off on average and 9% at worst, and its changes between defects in one host were 8% off, with the right sign in 269 of the 270 that were over 3%. HSE06 was about 2% off, and PBEsol and RPBE 3 to 4% too low. Over both H and heavier atoms, 45 isotope shifts were 4.6% off. Most of the measured lines were read in abstracts, reviews and tables, and no mode in a gap of the host's bands was among them.", "known_error": "In 95 defects in oxides, nitrides and other crystals with wide gaps, a cell of about twice this size changed local modes by 0.5% on average and 2.6% at most, but for one that relaxed otherwise. A 2×2×2 k-mesh changed those of about 120 defects by 0.2% on average and 3% at most. Harder PAW files at 950 eV changed 115 defects' modes by 0.5% on average and 7% at most. Moving every atom changed three defects' by at most 0.2%. A mode near a band's edge can count as local in one cell and not in another, and one can be missed if it's weakly localised, above all in a gap, or if it lies mostly on a displaced neighbour. Under 1,000 cm⁻¹ HSE06's values, which come from its forces, are now and then rough. ", "definitions": "A local mode here lies outside the perfect crystal's phonon bands (over 1% above their top, or in a gap and 2.5% clear of them), and has at least 30% of its kinetic energy on the light atoms and their neighbours. The defect's other atoms may have modes of their own, which are given apart, and only where they were calculated and lie over 2% above the bands. The point group is that of the atoms within about 3 Å of the defect, to 0.05 Å. Modes that it makes degenerate are given as one, at their mean, since the cell's shape and its k-points can split them, and can lower the point group too. Wavenumbers are harmonic unless they're called anharmonic, and are for each element's commonest isotope. Whether a mode shows in infrared absorption or Raman scattering isn't calculated. A light atom's force constants and own wavenumbers are with every other atom held, along its three principal axes, and aren't lines of a spectrum. Its quartiles are those of the wavenumbers among which its kinetic energy along that axis is shared once all atoms move. Inside the host's bands these are rough, since they rest mostly on the perfect crystal's force constants, and are no sharp lines. A small v is a vacancy.", "structure_in_r²SCAN": {"shape": "One P lies 0.37 Å from a 4-fold site of Si, with 4 O at 1.52 to 1.58 Å. One O lies 0.88 Å from a 2-fold site of O, with 1 O at 1.47 Å and 1 P at 1.58 Å. Those two atoms are 1.58 Å apart.", "point_group": "C1", "atoms_Å": {"P#1": "0.000 0.000 0.000", "O#2": "-0.979 -0.952 0.790", "O#3": "-1.218 -0.181 2.014", "O#4": "0.206 -0.859 -1.237", "O#5": "-0.625 1.333 -0.387", "O#6": "1.246 0.293 0.826"}, "largest_force_left_eV/Å": 0.006}, "electrons_in_r²SCAN": {"net_spin_μB": 0, "least_gap_within_one_spin_at_the_k_point_eV": 5.34, "energies_of_other_net_spins_above_it_unrelaxed_eV": {"2 μB": 4.25}}, "top_of_the_host's_phonon_bands_in_r²SCAN": "1226 cm⁻¹, from the force constants of a perfect cell of 144 sites. Those lack the long-range field of the longest longitudinal optical waves, which may lie higher, or in a gap. Without that field a gap among the optical bands can also close, and a mode in it then isn't listed.", "local_modes": [{"r²SCAN_wavenumber_cm⁻¹": 1016, "degeneracy": 1, "lies": "in the gap between the host's phonon bands, from 861 to 1062 cm⁻¹", "motion": "It's shared by P#1 and O#2.", "shares_of_its_kinetic_energy": {"O#2": 0.47, "O#3": 0.24, "P#1": 0.12, "O#5": 0.03}, "moves_for_a_longest_of_1": {"P#1": "0.26 0.15 -0.21", "O#2": "-0.60 -0.22 0.77", "O#3": "0.50 -0.22 -0.46", "O#4": "-0.03 0.06 0.09", "O#5": "-0.16 0.17 -0.13", "O#6": "0.11 -0.04 0.12"}, "changes_of_bonds_with_those_moves": {"P#1–O#4": -0.23, "P#1–O#5": 0.17, "P#1–O#2": 1.25, "O#2–O#3": -1.21}, "direction_of_O#2's_move": "40° from the c axis", "isotopes_in_r²SCAN": [{"change": "¹⁸O in place of ¹⁶O at O#2", "wavenumber_cm⁻¹": 990, "shift_cm⁻¹": -26.1}, {"change": "¹⁸O in place of ¹⁶O at O#3", "wavenumber_cm⁻¹": 1005, "shift_cm⁻¹": -11.4}], "by_method_cm⁻¹": {"r²SCAN": 1016, "HSE06": 1085, "PBEsol": 988, "RPBE": 960}, "methods'_range_as_%_of_their_mean": 12.3}, {"r²SCAN_wavenumber_cm⁻¹": 922, "degeneracy": 1, "lies": "in the gap between the host's phonon bands, from 861 to 1062 cm⁻¹", "motion": "It's shared by P#1 and O#2.", "shares_of_its_kinetic_energy": {"O#2": 0.34, "O#3": 0.32, "P#1": 0.2}, "moves_for_a_longest_of_1": {"P#1": "0.36 0.33 -0.26", "O#2": "-0.42 -0.89 -0.16", "O#3": "-0.61 0.35 0.67", "O#4": "-0.02 -0.10 0.06", "O#5": "-0.15 0.05 -0.11", "O#6": "0.04 -0.09 0.10"}, "changes_of_bonds_with_those_moves": {"P#1–O#6": -0.15, "P#1–O#2": 1.27, "O#2–O#3": 1.39}, "direction_of_O#2's_move": "81° from the c axis", "isotopes_in_r²SCAN": [{"change": "¹⁸O in place of ¹⁶O at O#2", "wavenumber_cm⁻¹": 905, "shift_cm⁻¹": -17.3}, {"change": "¹⁸O in place of ¹⁶O at O#3", "wavenumber_cm⁻¹": 904, "shift_cm⁻¹": -18.7}], "by_method_cm⁻¹": {"r²SCAN": 922, "HSE06": 954, "PBEsol": 903, "RPBE": 883}, "methods'_range_as_%_of_their_mean": 7.8}], "light_atoms_in_r²SCAN": [{"atom": "P#1", "neighbours_Å": {"O#4": 1.52, "O#5": 1.522, "O#6": 1.523, "O#2": 1.578}, "principal_axes": [{"axis": "0.31 0.70 0.64", "force_constant_eV/Å²": 73.1, "own_wavenumber_cm⁻¹": 801, "quartiles_cm⁻¹": [280, 730, 1100]}, {"axis": "-0.59 0.67 -0.44", "force_constant_eV/Å²": 70.7, "own_wavenumber_cm⁻¹": 788, "quartiles_cm⁻¹": [410, 650, 1080]}, {"axis": "0.74 0.25 -0.63", "force_constant_eV/Å²": 54.4, "own_wavenumber_cm⁻¹": 691, "quartiles_cm⁻¹": [280, 520, 920]}]}, {"atom": "O#2", "neighbours_Å": {"O#3": 1.466, "P#1": 1.578}, "angle_between_them_°": 102, "principal_axes": [{"axis": "0.64 0.34 -0.69", "force_constant_eV/Å²": 41.5, "own_wavenumber_cm⁻¹": 840, "quartiles_cm⁻¹": [540, 1020, 1020]}, {"axis": "-0.15 -0.83 -0.54", "force_constant_eV/Å²": 25.2, "own_wavenumber_cm⁻¹": 654, "quartiles_cm⁻¹": [250, 630, 920]}, {"axis": "0.75 -0.44 0.48", "force_constant_eV/Å²": 5.97, "own_wavenumber_cm⁻¹": 318, "quartiles_cm⁻¹": [190, 290, 390]}]}], "bonds_by_method_Å": {"mean from P#1 to O#4, O#5, O#6 and O#2": {"r²SCAN": 1.536, "HSE06": 1.532, "PBEsol": 1.546, "RPBE": 1.555}, "O#2–O#3": {"r²SCAN": 1.466, "HSE06": 1.43, "PBEsol": 1.463, "RPBE": 1.484}}, "host_crystal": {"primitive_cell_Å": ["4.9192 0.0000 0.0000", "-2.4596 4.2602 0.0000", "0.0000 0.0000 5.4160"], "supercell_matrices": {"72 sites": [[-1, -2, -1], [1, 2, -1], [2, 0, -1]]}}, "run_times": ["r²SCAN relaxation, force constants and local modes, in VASP, in the small cell (73 atoms): 3,668 s on 16 vCPUs (AMD EPYC).", "HSE06 relaxation and displacements, in VASP, in the small cell (73 atoms): 4,401 s on 16 vCPUs (AMD EPYC).", "PBEsol relaxation and displacements, in VASP, in the small cell (73 atoms): 412 s on 16 vCPUs (AMD EPYC).", "RPBE relaxation and displacements, in VASP, in the small cell (73 atoms): 372 s on 16 vCPUs (AMD EPYC).", "r²SCAN single point at another spin, in VASP, in the small cell (73 atoms): 121 s on 16 vCPUs (AMD EPYC)."]}